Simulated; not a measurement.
{"film": "amorphous Ga–Zn oxide (Ga:Zn = 1:2)", "defect": "an added H₂ molecule", "series": "H₂ molecules in amorphous Ga–Zn oxide (Ga:Zn = 1:2), from site to site", "method": "Plane-wave PAW DFT in our DFT code, at the one k-point (¼, ¼, ¼) and at the film's own fixed lattice. r²SCAN found the structures, with the middle of a smooth cutoff at 330 eV in the searches and then at 540 eV. HSE06, DD-PBE0 and HISS are single points at those structures, at 510 eV. DD-PBE0 has 1/ε∞ = 0.302 of exact exchange, by the film's calculated ε∞, and HISS is a double range-separated hybrid. An even number of electrons was relaxed without spin, and then tested for a lower magnetic state in r²SCAN, but in the hybrids only at saddles with a narrow gap. \"HSE06, relaxed\" is no single point, but has each structure converged again in HSE06. At each charge DFT relaxed starting structures about the site, and for a full shell that stayed there a learned potential proposed more. The lowest form at the site was taken, which needn't be the lowest in the cell. Where hops were searched, it then settled, step by step, into any lower minimum that it reaches with its electrons kept, either over less than 0.2 eV or, if that minimum is no hop away, by a way no higher than its lowest hop. Values are for the settled form unless they say otherwise. Only intact H₂ was searched, and a split pair may lie lower. Its turning is treated as a harmonic vibration, which is crude in a wide void. A hop moves an O or H by over 1.5 Å to another site, or changes what an H is bonded to. It keeps any trapped electrons at every minimum and saddle on its way, and in r²SCAN has a barrier back of at least 0.15 eV. Its barrier is r²SCAN's highest saddle over the start, with no zero-point energy or correction for images. Where it has several, those within 0.1 eV of that one were tested too, and some lower ones, as where its prefactor is large. Its rate adds the waiting time over any of them that lengthens the wait by a quarter or more in some method. An untested one may still be the slowest. A rate is along that one way, and counts no time in any minimum but the start. A hop's end may fall further. A single hop may be undone, so these aren't the activation energies of diffusion. Climbing-image nudged elastic bands (NEBs) ran towards the likeliest neighbouring minima. A saddle was sought at each hump, and any that converged was relaxed down both sides, until saddles, or NEBs with no hump, joined the two ends, or a few rounds had run. The lowest hops found are given, with each sort of end in turn. Rates are from harmonic transition-state theory with quantum modes and no thermal expansion, times Skodje and Truhlar's tunnelling factor for a parabolic barrier. A prefactor is one saddle's rate divided by exp(−barrier/kT), so it includes the zero-point energy, which the barrier leaves out. Every method's rate has r²SCAN's prefactor, in which any other mode within 15 cm⁻¹ of zero counts as 15. The modes are the whole cell's, at the lower cutoff. Structures and charges are r²SCAN's. In, Ga and Zn count as bonded to O within 2.65, 2.35 and 2.5 Å, and to H within 2.45, 2.2 and 2.25. A bond to O is broken or made if it passes that by 0.15 Å on both sides. Coordinates are in Å from the O, the vacant site, the H or the middle of two H.", "film's_making": "The film is modelled by 7 cubic, periodic and stoichiometric cells of 156 atoms, with no surface and no hydrogen of their own. A learned potential cooled each from a melt, at 30 K/ps from 1,900 to 700 K, at no pressure. Most compositions were cooled more slowly, but those like this one then tend to crystallise. 1 more of this film's cells was dropped for beginning to crystallise. r²SCAN relaxed the cells to zero pressure, though a cube keeps a shear stress of about 1 GPa, and aged them: it put a vacancy (neutral, and +2) or a proton at each O, or a hydride beside each metal atom, relaxed, undid that and relaxed again, and kept any form that was over 0.04 eV lower with no O–O or metal–metal bond. A wider search can still find lower ones. A sputtered or ALD film isn't made so, and its structure may differ.", "known_errors": "At 34 sites r²SCAN's search was repeated with twice the effort and another seed. Of their 50 lowest barriers, 37 stayed within 0.05 eV. The rest moved by a median of 24%, and three several-fold, mostly as the defect began in another form. At the full cutoff and with opposite finite differences, 12 hops' r²SCAN prefactors moved by 0.08 of a decade (root mean square; 20%), but the harmonic approximation itself wasn't tested. Converged again in cells eight times as large, in r²SCAN at the lower cutoff, 61 barriers moved by 0.10 eV (root mean square; 12% of their mean), and most where the defect rearranges the film widely. Nine more had saddles whose filled level lay over r²SCAN's conduction edge or within 0.3 eV of it, and at least four of those ionised. Even with their electrons kept at the defect, the nine fell by 25% on average (17% in HSE06 at those structures), and two by over 75%. At the same structures, 31 r²SCAN barriers differed in VASP by 0.05 eV (root mean square; 6%). Against the RPA at the same structures, 36 barriers of defects with H were on average 12% lower in r²SCAN, and 7 to 8% in HSE06 and DD-PBE0, while HISS's scattered by 12%. For 24 of bare vacancies, the root mean square difference was 5% in HSE06 and DD-PBE0, 10% in r²SCAN and 14% in HISS.", "lab_check": "We found no measured barrier or rate that is known to be this defect's, so these values are unchecked. Models of films' anneals and transistors' drift that were built on like calculations have missed their tests against measurements.", "cell": {"atoms": "Ga24 Zn48 O84", "side_Å": 12.67, "film's_density_g/cm³": 5.14}, "site": "cell 5, site 115, an O that was chosen beside its cell's widest void", "charges": [{"charge": "0", "start": {"hydrogen_is": "H₂", "hydrogen": [{"nearest_O_Å": 2.635, "its_metals": "Zn at 2.10 Å (3 O)", "other_H_Å": 0.756, "Bader_charge_e": -0.04}, {"nearest_O_Å": 2.257, "other_H_Å": 0.756, "Bader_charge_e": 0.06}]}, "search": "99 relaxations at neighbouring places, 67 NEBs and 86 saddles", "hops": [{"hop": "from H₂ to one H on metal and a hydroxyl", "saddles_on_the_way": 1, "H_moves_Å": [1.16, 2.15], "film's_change": {"furthest_move": "Zn by 0.48 Å", "bonds_broken": "1 Zn–O"}, "saddle": {"its_unstable_mode_moves_most": "H", "hydrogen": [{"nearest_O_Å": 2.309, "its_metals": "Zn at 1.72 Å (3 O)", "other_H_Å": 0.899, "Bader_charge_e": -0.32}, {"nearest_O_Å": 1.417, "next_O_Å": 2.57, "between_those_O_Å": 3.09, "nearest_O's_metals": "Zn at 1.98 Å (4 O), Zn at 2.02 Å (4 O), Zn at 2.03 Å (4 O), Zn at 2.27 Å (4 O)", "its_metals": "Zn at 2.16 Å (3 O)", "other_H_Å": 0.899, "Bader_charge_e": 0.35}], "atoms_within_3.5_Å_of_the_moving_H_xyz": "H 0.00 0.00 0.00; H -0.66 0.45 0.40; O 1.02 -0.57 -0.80; Zn -0.88 -0.26 1.95; Zn 0.55 0.61 -2.36; O 1.04 -0.54 2.29; O -0.91 1.63 -1.79; Zn 1.59 -1.83 1.01; Zn 0.51 -2.33 -1.54; O 0.21 -2.93 0.28; Zn 2.87 0.25 -0.95; O -2.16 -1.63 1.58; Zn 2.00 1.26 2.19; O 3.27 0.81 0.83", "imaginary_wavenumber_cm⁻¹": 507}, "end": {"hydrogen_is": "one H on metal and a hydroxyl", "hydrogen": [{"nearest_O_Å": 2.546, "its_metals": "Zn at 1.56 Å (3 O)", "other_H_Å": 1.64, "Bader_charge_e": -0.4}, {"nearest_O_Å": 0.991, "next_O_Å": 2.69, "between_those_O_Å": 3.0, "nearest_O's_metals": "Zn at 2.00 Å (4 O), Zn at 2.05 Å (4 O), Zn at 2.07 Å (4 O)", "other_H_Å": 1.64, "Bader_charge_e": 0.58}]}, "end_over_the_start_eV": {"r²SCAN": -0.15, "HSE06": -0.18, "DD-PBE0": -0.18, "HISS": -0.17, "HSE06, relaxed": -0.18}, "barrier_eV": {"r²SCAN": 0.26, "HSE06": 0.29, "DD-PBE0": 0.31, "HISS": 0.36, "HSE06, relaxed": 0.3}, "barrier's_range_across_methods": {"eV": 0.1, "percent_of_their_mean": 32}, "zero-point_change_eV": 0.0, "rates": {"100 °C": {"prefactor_THz": 3.0, "log10_of_the_rate_per_second": {"r²SCAN": 8.9, "HSE06": 8.5, "DD-PBE0": 8.3, "HISS": 7.6, "HSE06, relaxed": 8.5}, "range_in_decades": 1.3, "H's_rate_over_D's": 1.8}, "250 °C": {"prefactor_THz": 2.2, "log10_of_the_rate_per_second": {"r²SCAN": 9.8, "HSE06": 9.5, "DD-PBE0": 9.3, "HISS": 8.9, "HSE06, relaxed": 9.5}, "range_in_decades": 0.9, "H's_rate_over_D's": 1.8}, "400 °C": {"prefactor_THz": 1.7, "log10_of_the_rate_per_second": {"r²SCAN": 10.3, "HSE06": 10.0, "DD-PBE0": 9.9, "HISS": 9.5, "HSE06, relaxed": 10.0}, "range_in_decades": 0.7, "H's_rate_over_D's": 1.7}}}, {"hop": "H₂ moves to another place", "saddles_on_the_way": 2, "H_moves_Å": [4.32, 4.34], "film's_change": {"furthest_move": "Zn by 0.16 Å"}, "saddle": {"its_unstable_mode_moves_most": "H", "hydrogen": [{"nearest_O_Å": 2.262, "its_metals": "Zn at 2.14 Å (4 O)", "other_H_Å": 0.75, "Bader_charge_e": -0.1}, {"nearest_O_Å": 2.015, "other_H_Å": 0.75, "Bader_charge_e": 0.1}], "atoms_within_3.5_Å_of_the_moving_H_xyz": "H 0.00 0.00 0.00; H 0.19 -0.72 0.08; Zn -2.09 -0.39 0.27; O 1.56 1.55 -0.52; O -1.77 1.34 -0.46; Zn -0.20 2.03 -1.24; O 1.97 -1.63 0.34; O -1.44 -2.15 0.68; Zn 2.71 0.07 0.42; Zn 1.49 2.98 0.88", "imaginary_wavenumber_cm⁻¹": 334}, "end": {"hydrogen_is": "H₂", "hydrogen": [{"nearest_O_Å": 2.118, "other_H_Å": 0.749, "Bader_charge_e": -0.01}, {"nearest_O_Å": 2.287, "other_H_Å": 0.749, "Bader_charge_e": -0.01}]}, "end_over_the_start_eV": {"r²SCAN": 0.25, "HSE06": 0.27, "DD-PBE0": 0.26, "HISS": 0.25, "HSE06, relaxed": 0.27}, "barrier_eV": {"r²SCAN": 0.57, "HSE06": 0.58, "DD-PBE0": 0.57, "HISS": 0.55, "HSE06, relaxed": 0.58}, "barrier's_range_across_methods": {"eV": 0.03, "percent_of_their_mean": 6}, "zero-point_change_eV": 0.04, "rates": {"100 °C": {"prefactor_THz": 0.61, "log10_of_the_rate_per_second": {"r²SCAN": 4.1, "HSE06": 3.9, "DD-PBE0": 4.1, "HISS": 4.3, "HSE06, relaxed": 3.9}, "range_in_decades": 0.4, "H's_rate_over_D's": 1.2}, "250 °C": {"prefactor_THz": 0.76, "log10_of_the_rate_per_second": {"r²SCAN": 6.4, "HSE06": 6.3, "DD-PBE0": 6.4, "HISS": 6.6, "HSE06, relaxed": 6.3}, "range_in_decades": 0.3, "H's_rate_over_D's": 1.3}, "400 °C": {"prefactor_THz": 0.83, "log10_of_the_rate_per_second": {"r²SCAN": 7.7, "HSE06": 7.6, "DD-PBE0": 7.7, "HISS": 7.8, "HSE06, relaxed": 7.6}, "range_in_decades": 0.2, "H's_rate_over_D's": 1.3}}}, {"hop": "from H₂ to one H on metal and a hydroxyl", "saddles_on_the_way": 1, "H_moves_Å": [1.85, 0.73], "film's_change": {"furthest_move": "O by 0.65 Å", "move_over_0.5_Å": "2 O and 1 Zn", "bonds_broken": "2 Zn–O"}, "saddle": {"its_unstable_mode_moves_most": "H", "hydrogen": [{"nearest_O_Å": 1.21, "next_O_Å": 2.87, "between_those_O_Å": 3.07, "nearest_O's_metals": "Ga at 1.89 Å (4 O), Ga at 1.94 Å (4 O), Zn at 2.39 Å (4 O)", "other_H_Å": 1.038, "Bader_charge_e": 0.45}, {"nearest_O_Å": 2.236, "its_metals": "Zn at 1.69 Å (3 O)", "other_H_Å": 1.038, "Bader_charge_e": -0.4}], "atoms_within_3.5_Å_of_the_moving_H_xyz": "H 0.00 0.00 0.00; H 0.85 0.18 0.57; O -0.82 -0.24 -0.85; Zn 1.57 -0.94 1.61; Ga 0.11 0.13 -2.45; Zn -0.80 -2.46 0.02; O 1.81 0.73 -2.11; Ga -2.73 -0.56 -0.77; O 0.54 -2.54 1.28; O -2.59 -1.85 0.53", "imaginary_wavenumber_cm⁻¹": 725}, "end": {"hydrogen_is": "one H on metal and a hydroxyl", "hydrogen": [{"nearest_O_Å": 1.001, "next_O_Å": 2.92, "between_those_O_Å": 2.91, "nearest_O's_metals": "Ga at 1.92 Å (4 O), Ga at 1.92 Å (4 O)", "other_H_Å": 1.518, "Bader_charge_e": 0.59}, {"nearest_O_Å": 2.462, "its_metals": "Zn at 1.59 Å (3 O)", "other_H_Å": 1.518, "Bader_charge_e": -0.43}]}, "end_over_the_start_eV": {"r²SCAN": 0.48, "HSE06": 0.47, "DD-PBE0": 0.48, "HISS": 0.47, "HSE06, relaxed": 0.46}, "barrier_eV": {"r²SCAN": 0.64, "HSE06": 0.67, "DD-PBE0": 0.7, "HISS": 0.77, "HSE06, relaxed": 0.67}, "barrier's_range_across_methods": {"eV": 0.12, "percent_of_their_mean": 18}, "zero-point_change_eV": -0.05, "rates": {"100 °C": {"prefactor_THz": 54.0, "log10_of_the_rate_per_second": {"r²SCAN": 5.0, "HSE06": 4.7, "DD-PBE0": 4.2, "HISS": 3.4, "HSE06, relaxed": 4.7}, "range_in_decades": 1.6, "H's_rate_over_D's": 2.7}, "250 °C": {"prefactor_THz": 26.0, "log10_of_the_rate_per_second": {"r²SCAN": 7.2, "HSE06": 7.0, "DD-PBE0": 6.6, "HISS": 6.0, "HSE06, relaxed": 7.0}, "range_in_decades": 1.2, "H's_rate_over_D's": 2.4}, "400 °C": {"prefactor_THz": 17.0, "log10_of_the_rate_per_second": {"r²SCAN": 8.4, "HSE06": 8.2, "DD-PBE0": 8.0, "HISS": 7.5, "HSE06, relaxed": 8.2}, "range_in_decades": 0.9, "H's_rate_over_D's": 2.1}}}], "notes": ["It also shifts to and from a neighbouring place, over less than 0.2 eV and with too low a barrier back to count as a hop."]}], "note_on_the_runs": "A run of rough relaxations has up to four, with the time of all and the steps of the longest.", "run_times": ["rough r²SCAN relaxations of a search, in our DFT code, 27 runs (158 atoms): 100 to 2,175 s each on 4 vCPUs (AMD EPYC, Intel Xeon).", "rough r²SCAN bands, with their saddles and descents, in our DFT code, 42 runs (158 atoms): 201 to 4,942 s each on 4 vCPUs (AMD EPYC, Intel Xeon).", "rough r²SCAN bands, with their saddles and descents, in our DFT code, 12 runs (158 atoms): 14 to 114 s each on one H100.", "rough r²SCAN bands, with their saddles and descents, in our DFT code, 13 runs (158 atoms): 437 to 2,242 s each on 8 vCPUs (AMD EPYC, Intel Xeon).", "r²SCAN saddle search and single point, in our DFT code, 3 runs (158 atoms): 340 to 434 s each on 8 vCPUs (AMD EPYC 9755).", "single points in HSE06, DD-PBE0, HISS, with the search for lower states, in our DFT code, 4 runs (158 atoms): 36 to 38 s each on one H100.", "HSE06 saddle search and single point, in our DFT code, 2 runs (158 atoms): 24 to 25 s each on one H100.", "r²SCAN relaxation and single point, in our DFT code, 3 runs (158 atoms): 185 to 358 s each on 8 vCPUs (AMD EPYC, AMD EPYC 9755, Intel Xeon).", "single points in HSE06, DD-PBE0, HISS, with the search for lower states, in our DFT code, 2 runs (158 atoms): 580 to 1,482 s each on 16 vCPUs (AMD EPYC 9755, AMD EPYC 9R45).", "HSE06 relaxation and single point, in our DFT code (158 atoms): 24 s on one H100.", "the whole cell's rough r²SCAN force constants, by finite differences, in our DFT code, 4 runs (158 atoms): 5,633 to 6,596 s each on 16 vCPUs (AMD EPYC 9755).", "HSE06 relaxation and single point, in our DFT code, 2 runs (158 atoms): 581 to 776 s each on 16 vCPUs (Intel Xeon 6975P-C, Intel Xeon Platinum 8488C).", "HSE06 saddle search and single point, in our DFT code (158 atoms): 1,625 s on 16 vCPUs (Intel Xeon Platinum 8259CL)."]}